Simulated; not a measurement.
{"series": "Thermal ALD on hexagonal MoSi₂(10-11) from MoOCl4", "what_changes": "the co-reactant", "about": "These values are gathered from the members' own records, and the series may have further members that aren't given here. A pair of members is compared in the methods that have both. The methods disagree on it if two put it in opposite orders, each by more than any stated margin, and it's otherwise too close to tell if one is within that margin. Signs are counted likewise. A percentage is null where the mean size is within the margin. Agreement between methods doesn't show that they're right.", "quantities": [{"quantity": "the lowest temperature at which the film grows, limited or not, in K", "methods_and_checks": ["Our own mean-field simulations of thermal ALD on one face of the film, every 25 °C from 50 to 650 °C, with rate constants from plane-wave DFT: rev-vdW-DF2's structures and vibrations, and each functional's single points. Doses are 10 Pa of the precursor for 2 s and 100 Pa of each co-reactant for 10 s. optB88-vdW is close kin to rev-vdW-DF2, and RPBE has no dispersion, which can give a molecule a false barrier to landing. The model has only the film's own surface and buries free carbon only where a quantity says so, so it can miss the decomposition that ends a real window. It assumes that by-products never return, so that an uphill cycle can run, that a dose of Si or B limits itself, and that just one layer of a compound film can react in a cycle, and mixes freely. It also assumes that H and a co-reactant's own species don't crowd the precursor's, though in DFT's layers they do. Many windows rest on that, so a note gives rev-vdW-DF2's value with shared crowding where it differs. Each cycle has its own list of steps, whose choice can change a carbon-bearing precursor's growth hundreds of times, and decide whether there is any. A full layer can jam, since a step's products need their whole size in it, which can give a false lack of growth. Growth can be very sensitive to those sizes: making one residue 7% smaller cut one cycle's a hundredfold, and giving fragments that differ only in H their own sizes, in place of one, moved some onsets by over 200 K, in several functionals alike. Growth counts as the film's where it's near its composition, the precursor doesn't go on depositing with its residues, and no one foreign solid stays favoured, with over one atom a nm² of its foreign elements on the face, through all the doses (in unlimited growth, the precursor's) of the last cycle, or of most of the last ones where they swing. One usually is after some dose, so a real film may be impure. Growth doesn't count as self-limited where a longer dose of the precursor, or of a co-reactant with Al or Zn, was found to raise the deposit steeply, to several layers. All four functionals put every checked deposition from a halide, a carbonyl or RuO4 too far uphill, by about half of its enthalpy's mean size, so a lack of growth, or etching, may be false even where they agree. This model missed our pass mark against published processes (70% of each outcome right, and temperatures within 50 K, better than guessing their median and 75% in order). So did an earlier version, whose cases guided its changes. It ran at its own doses, on flat faces, and is fitted to no case, but wasn't built blind to any. Growth counted, self-limited or not, at any temperature that the paper tried, unless one foreign solid stayed favoured. The figures are rev-vdW-DF2's. Its new cases are too few for a pass. Of 6 processes that grew the metal, it grew it in 3, but all of those are just old cases with one more dose. In 6 that grew an oxide or a nitride, it grew no metal, but nothing else either. For 7 precursors, its temperatures of decomposition were a mean 219 K from the published ones (42% of the absolute temperature; +162 K with its sign), or 120 K (23%; +40 K) if their carbon can become graphite, against 85 K for guessing their median. Many of the published ones are only upper bounds, and one is disputed. On the old cases, which are no test of the changes, it grew the metal in 19 of the 24 that did (RPBE in 4, and rev-vdW-DF2 in 2 if every adsorbate crowds every other), and wrongly in 3 of the 11 that didn't. It was off by 78 K (16%; +58 K) in 18 lowest reported temperatures of growth, against 47 K for guessing, and by 267 K (50%; +255 K) in 8 of decomposition, or 126 K (24%; +37 K) with graphite, against 86 K. Temperatures outside 50 to 650 °C count as those ends, and without graphite 9 of the 15 precursors didn't decompose below 650 °C. Most of the processes that grew the metal burn the ligands of Ru, Rh or Ir, and none confirms the model's growth from a chloride, or of a silicide or an aluminide. The model also missed our pass mark on published processes for Co, Cu, Ni, Pt, W and four nitrides, with no silicide or aluminide among them. They were listed beforehand, but the model was then changed after runs on closely related cycles, and a few weren't calculated. In rev-vdW-DF2 it grew the metal in 13 of 15 that did (7 if every adsorbate crowds every other, and 4 in RPBE), though two of those were only a Cu precursor's own decomposition. The count stayed at 13 until more of nitrogen's steps were added, which made it 14, but that came after these results had been seen, so the gain is no test. It grew the metal in just 2 of 12 more that had been set aside as poorer tests. It grew a conducting nitride in 2 of 10 that did, and only from 450 °C. Of 28 that gave an oxide, another nitride or nothing, it wrongly grew the conductor in 11 (4 with that crowding), and nothing in 14. With O₂ or O₃ as the only co-reactant, all 12 processes of Co, Cu, Ni and W really gave oxides, but it gave the metal in 7. It was off by a mean 122 K (23% of the absolute temperature; +89 K with its sign) in 11 lowest reported temperatures of growth, most of all on the nitrides, against 79 K for guessing their median. In 11 temperatures of decomposition, many only bounds and none on Cu or Ni, it was off by 264 K (51%; +264 K), or 135 K (26%; +84 K) with graphite, against 66 K. Those figures count as 650 °C the 2 that didn't grow below that, and the 7 that didn't decompose (1 with graphite)."], "members": [{"member": "Si2Cl6 and then H2", "note": "None up to 923 K in rev-vdW-DF2, r²SCAN+rVV10, optB88-vdW and RPBE. SiO leaves as fast as its vapour pressure in the model allows at 625 to 650 °C in optB88-vdW. That rate is an upper bound, and the pressure can be several powers of ten off, so any etching, onset or end of growth there is unsure. Near or below the simulated amounts of Cl* and O*, DFT's layers rebuild the face or react, so their saturation is unsure, and a real face may go on reacting."}, {"member": "Si2H6", "note": "None up to 923 K in RPBE. With shared crowding, none. At 400 °C rev-vdW-DF2 favours solid SiO2 after Si2H6, by 0.73 eV an atom. The model keeps such atoms on top, for another dose to remove, so a real film may be less pure, or that solid. MoOCl3 or SiO leaves as fast as its vapour pressure in the model allows at 550 to 650 °C in rev-vdW-DF2; 50 and 550 to 650 °C in optB88-vdW. That rate is an upper bound, and the pressure can be several powers of ten off, so any etching, onset or end of growth there is unsure. Whether the film grows up to 400 °C in rev-vdW-DF2 is reversed if a metal atom can join or leave the film with one halogen, as at a kink. In rev-vdW-DF2 at 75 to 400 °C a dose converts or removes nearly all of the main solid in the one layer within reach, so with a deeper reach it might go on. Near or below the simulated amounts of Cl* and O*, DFT's layers rebuild the face or react, so their saturation is unsure, and a real face may go on reacting.", "rev-vdW-DF2": 673.0, "r²SCAN+rVV10": 823.0, "optB88-vdW": 648.0}, {"member": "Si3H8", "note": "None up to 923 K in rev-vdW-DF2 and RPBE. MoOCl3 or SiO leaves as fast as its vapour pressure in the model allows at 550 to 650 °C in rev-vdW-DF2; 50 and 550 to 650 °C in optB88-vdW. That rate is an upper bound, and the pressure can be several powers of ten off, so any etching, onset or end of growth there is unsure. In rev-vdW-DF2 at 75 to 400 °C a dose converts or removes nearly all of the main solid in the one layer within reach, so with a deeper reach it might go on. Near or below the simulated amounts of Cl* and O*, DFT's layers rebuild the face or react, so their saturation is unsure, and a real face may go on reacting.", "r²SCAN+rVV10": 823.0, "optB88-vdW": 648.0}, {"member": "SiCl4 and then H2", "note": "None up to 923 K in rev-vdW-DF2, r²SCAN+rVV10, optB88-vdW and RPBE. SiO leaves as fast as its vapour pressure in the model allows at 625 to 650 °C in optB88-vdW. That rate is an upper bound, and the pressure can be several powers of ten off, so any etching, onset or end of growth there is unsure. Near or below the simulated amounts of Cl* and O*, DFT's layers rebuild the face or react, so their saturation is unsure, and a real face may go on reacting."}, {"member": "SiH2I2", "note": "None up to 923 K in rev-vdW-DF2 and RPBE. SiO leaves as fast as its vapour pressure in the model allows at 550 to 650 °C in rev-vdW-DF2; 550 to 650 °C in optB88-vdW. That rate is an upper bound, and the pressure can be several powers of ten off, so any etching, onset or end of growth there is unsure. At 250 °C in r²SCAN+rVV10 the cycles don't settle, but swing, and their mean is given. Such swings need the model's uniform layer, and may not be real. Up to 400 °C the film is etched as MoOCl3 in only some functionals (275 and 325 to 375 °C in rev-vdW-DF2; 250 to 275 °C in optB88-vdW; 150 to 400 °C in RPBE), so that may be their error. Up to 400 °C the film is etched as MoCl4 in only some functionals (125 °C in RPBE), so that may be their error. In rev-vdW-DF2 at 275 to 400 °C a dose converts or removes nearly all of the main solid in the one layer within reach, so with a deeper reach it might go on. Near or below the simulated amounts of Cl*, I* and O*, DFT's layers rebuild the face or react, so their saturation is unsure, and a real face may go on reacting.", "r²SCAN+rVV10": 823.0, "optB88-vdW": 648.0}, {"member": "SiH3CH3", "note": "None up to 923 K in rev-vdW-DF2 and RPBE. SiO leaves as fast as its vapour pressure in the model allows at 550 to 650 °C in rev-vdW-DF2; 550 to 650 °C in optB88-vdW. That rate is an upper bound, and the pressure can be several powers of ten off, so any etching, onset or end of growth there is unsure. Up to 400 °C the film is etched as MoOCl3 in only some functionals (400 °C in rev-vdW-DF2; 150 to 400 °C in RPBE), so that may be their error. Up to 400 °C the film is etched as MoCl4 in only some functionals (125 °C in RPBE), so that may be their error. In rev-vdW-DF2 at 175 to 325 °C a dose converts or removes nearly all of the main solid in the one layer within reach, so with a deeper reach it might go on. Near or below the simulated amounts of Cl* and O*, DFT's layers rebuild the face or react, so their saturation is unsure, and a real face may go on reacting."}, {"member": "SiH3Cl", "note": "None up to 923 K in RPBE. With shared crowding, none. At 400 °C rev-vdW-DF2 favours solid SiO2 after SiH3Cl, by 0.73 eV an atom. The model keeps such atoms on top, for another dose to remove, so a real film may be less pure, or that solid. SiO leaves as fast as its vapour pressure in the model allows at 550 to 650 °C in rev-vdW-DF2; 550 to 650 °C in optB88-vdW. That rate is an upper bound, and the pressure can be several powers of ten off, so any etching, onset or end of growth there is unsure. Whether the film grows up to 400 °C in rev-vdW-DF2 is reversed if a metal atom can join or leave the film with one halogen, as at a kink. In rev-vdW-DF2 at 125 to 400 °C a dose converts or removes nearly all of the main solid in the one layer within reach, so with a deeper reach it might go on. Near or below the simulated amounts of Cl* and O*, DFT's layers rebuild the face or react, so their saturation is unsure, and a real face may go on reacting.", "rev-vdW-DF2": 673.0, "r²SCAN+rVV10": 823.0, "optB88-vdW": 648.0}, {"member": "SiH3N(CH3)2", "note": "None up to 923 K in rev-vdW-DF2, r²SCAN+rVV10, optB88-vdW and RPBE. SiO leaves as fast as its vapour pressure in the model allows at 550 to 650 °C in rev-vdW-DF2; 550 to 650 °C in optB88-vdW. That rate is an upper bound, and the pressure can be several powers of ten off, so any etching, onset or end of growth there is unsure. In rev-vdW-DF2 at 175 to 400 °C a dose converts or removes nearly all of the main solid in the one layer within reach, so with a deeper reach it might go on. Near or below the simulated amounts of Cl* and O*, DFT's layers rebuild the face or react, so their saturation is unsure, and a real face may go on reacting."}, {"member": "SiH4", "note": "None up to 923 K in RPBE. With shared crowding, none. At 400 °C rev-vdW-DF2 favours solid SiO2 after SiH4, by 0.78 eV an atom. The model keeps such atoms on top, for another dose to remove, so a real film may be less pure, or that solid. SiO leaves as fast as its vapour pressure in the model allows at 550 to 650 °C in rev-vdW-DF2; 550 to 650 °C in optB88-vdW; 425 to 450 °C in RPBE. That rate is an upper bound, and the pressure can be several powers of ten off, so any etching, onset or end of growth there is unsure. Whether the film grows up to 400 °C in rev-vdW-DF2 is reversed if a metal atom can join or leave the film with one halogen, as at a kink. In rev-vdW-DF2 at 100 to 400 °C a dose converts or removes nearly all of the main solid in the one layer within reach, so with a deeper reach it might go on. Near or below the simulated amounts of Cl* and O*, DFT's layers rebuild the face or react, so their saturation is unsure, and a real face may go on reacting.", "rev-vdW-DF2": 673.0, "r²SCAN+rVV10": 823.0, "optB88-vdW": 648.0}, {"member": "SiH4 and then H2", "note": "None up to 923 K in RPBE. With shared crowding, none. At 400 °C rev-vdW-DF2 favours solid SiO2 after SiH4, by 0.78 eV an atom; and SiO2 after H2, by 0.78 eV an atom. The model keeps such atoms on top, for another dose to remove, so a real film may be less pure, or that solid. SiO leaves as fast as its vapour pressure in the model allows at 550 to 650 °C in rev-vdW-DF2; 550 to 650 °C in optB88-vdW; 425 to 450 °C in RPBE. That rate is an upper bound, and the pressure can be several powers of ten off, so any etching, onset or end of growth there is unsure. Whether the film grows up to 400 °C in rev-vdW-DF2 is reversed if a metal atom can join or leave the film with one halogen, as at a kink. In rev-vdW-DF2 at 100 to 400 °C a dose converts or removes nearly all of the main solid in the one layer within reach, so with a deeper reach it might go on. Near or below the simulated amounts of Cl* and O*, DFT's layers rebuild the face or react, so their saturation is unsure, and a real face may go on reacting.", "rev-vdW-DF2": 673.0, "r²SCAN+rVV10": 823.0, "optB88-vdW": 648.0}, {"member": "SiHCl3 and then H2", "note": "None up to 923 K in rev-vdW-DF2, r²SCAN+rVV10, optB88-vdW and RPBE. In rev-vdW-DF2 at 225 to 400 °C a dose converts or removes nearly all of the main solid in the one layer within reach, so with a deeper reach it might go on. Near or below the simulated amounts of Cl* and O*, DFT's layers rebuild the face or react, so their saturation is unsure, and a real face may go on reacting."}]}, {"quantity": "the width of the film's window of self-limited growth up to 400 °C, in K (25 for each temperature in it)", "methods_and_checks": ["Our own mean-field simulations of thermal ALD on one face of the film, every 25 °C from 50 to 650 °C, with rate constants from plane-wave DFT: rev-vdW-DF2's structures and vibrations, and each functional's single points. Doses are 10 Pa of the precursor for 2 s and 100 Pa of each co-reactant for 10 s. optB88-vdW is close kin to rev-vdW-DF2, and RPBE has no dispersion, which can give a molecule a false barrier to landing. The model has only the film's own surface and buries free carbon only where a quantity says so, so it can miss the decomposition that ends a real window. It assumes that by-products never return, so that an uphill cycle can run, that a dose of Si or B limits itself, and that just one layer of a compound film can react in a cycle, and mixes freely. It also assumes that H and a co-reactant's own species don't crowd the precursor's, though in DFT's layers they do. Many windows rest on that, so a note gives rev-vdW-DF2's value with shared crowding where it differs. Each cycle has its own list of steps, whose choice can change a carbon-bearing precursor's growth hundreds of times, and decide whether there is any. A full layer can jam, since a step's products need their whole size in it, which can give a false lack of growth. Growth can be very sensitive to those sizes: making one residue 7% smaller cut one cycle's a hundredfold, and giving fragments that differ only in H their own sizes, in place of one, moved some onsets by over 200 K, in several functionals alike. Growth counts as the film's where it's near its composition, the precursor doesn't go on depositing with its residues, and no one foreign solid stays favoured, with over one atom a nm² of its foreign elements on the face, through all the doses (in unlimited growth, the precursor's) of the last cycle, or of most of the last ones where they swing. One usually is after some dose, so a real film may be impure. Growth doesn't count as self-limited where a longer dose of the precursor, or of a co-reactant with Al or Zn, was found to raise the deposit steeply, to several layers. All four functionals put every checked deposition from a halide, a carbonyl or RuO4 too far uphill, by about half of its enthalpy's mean size, so a lack of growth, or etching, may be false even where they agree. This model missed our pass mark against published processes (70% of each outcome right, and temperatures within 50 K, better than guessing their median and 75% in order). So did an earlier version, whose cases guided its changes. It ran at its own doses, on flat faces, and is fitted to no case, but wasn't built blind to any. Growth counted, self-limited or not, at any temperature that the paper tried, unless one foreign solid stayed favoured. The figures are rev-vdW-DF2's. Its new cases are too few for a pass. Of 6 processes that grew the metal, it grew it in 3, but all of those are just old cases with one more dose. In 6 that grew an oxide or a nitride, it grew no metal, but nothing else either. For 7 precursors, its temperatures of decomposition were a mean 219 K from the published ones (42% of the absolute temperature; +162 K with its sign), or 120 K (23%; +40 K) if their carbon can become graphite, against 85 K for guessing their median. Many of the published ones are only upper bounds, and one is disputed. On the old cases, which are no test of the changes, it grew the metal in 19 of the 24 that did (RPBE in 4, and rev-vdW-DF2 in 2 if every adsorbate crowds every other), and wrongly in 3 of the 11 that didn't. It was off by 78 K (16%; +58 K) in 18 lowest reported temperatures of growth, against 47 K for guessing, and by 267 K (50%; +255 K) in 8 of decomposition, or 126 K (24%; +37 K) with graphite, against 86 K. Temperatures outside 50 to 650 °C count as those ends, and without graphite 9 of the 15 precursors didn't decompose below 650 °C. Most of the processes that grew the metal burn the ligands of Ru, Rh or Ir, and none confirms the model's growth from a chloride, or of a silicide or an aluminide. The model also missed our pass mark on published processes for Co, Cu, Ni, Pt, W and four nitrides, with no silicide or aluminide among them. They were listed beforehand, but the model was then changed after runs on closely related cycles, and a few weren't calculated. In rev-vdW-DF2 it grew the metal in 13 of 15 that did (7 if every adsorbate crowds every other, and 4 in RPBE), though two of those were only a Cu precursor's own decomposition. The count stayed at 13 until more of nitrogen's steps were added, which made it 14, but that came after these results had been seen, so the gain is no test. It grew the metal in just 2 of 12 more that had been set aside as poorer tests. It grew a conducting nitride in 2 of 10 that did, and only from 450 °C. Of 28 that gave an oxide, another nitride or nothing, it wrongly grew the conductor in 11 (4 with that crowding), and nothing in 14. With O₂ or O₃ as the only co-reactant, all 12 processes of Co, Cu, Ni and W really gave oxides, but it gave the metal in 7. It was off by a mean 122 K (23% of the absolute temperature; +89 K with its sign) in 11 lowest reported temperatures of growth, most of all on the nitrides, against 79 K for guessing their median. In 11 temperatures of decomposition, many only bounds and none on Cu or Ni, it was off by 264 K (51%; +264 K), or 135 K (26%; +84 K) with graphite, against 66 K. Those figures count as 650 °C the 2 that didn't grow below that, and the 7 that didn't decompose (1 with graphite)."], "members": [{"member": "Si2Cl6 and then H2", "note": "SiO leaves as fast as its vapour pressure in the model allows at 625 to 650 °C in optB88-vdW. That rate is an upper bound, and the pressure can be several powers of ten off, so any etching, onset or end of growth there is unsure. Near or below the simulated amounts of Cl* and O*, DFT's layers rebuild the face or react, so their saturation is unsure, and a real face may go on reacting.", "rev-vdW-DF2": 0.0, "r²SCAN+rVV10": 0.0, "optB88-vdW": 0.0, "RPBE": 0.0}, {"member": "Si2H6", "note": "With shared crowding, 0 K. At 400 °C rev-vdW-DF2 favours solid SiO2 after Si2H6, by 0.73 eV an atom. The model keeps such atoms on top, for another dose to remove, so a real film may be less pure, or that solid. MoOCl3 or SiO leaves as fast as its vapour pressure in the model allows at 550 to 650 °C in rev-vdW-DF2; 50 and 550 to 650 °C in optB88-vdW. That rate is an upper bound, and the pressure can be several powers of ten off, so any etching, onset or end of growth there is unsure. Whether the film grows up to 400 °C in rev-vdW-DF2 is reversed if a metal atom can join or leave the film with one halogen, as at a kink. In rev-vdW-DF2 at 75 to 400 °C a dose converts or removes nearly all of the main solid in the one layer within reach, so with a deeper reach it might go on. Near or below the simulated amounts of Cl* and O*, DFT's layers rebuild the face or react, so their saturation is unsure, and a real face may go on reacting.", "rev-vdW-DF2": 25.0, "r²SCAN+rVV10": 0.0, "optB88-vdW": 50.0, "RPBE": 0.0}, {"member": "Si3H8", "note": "MoOCl3 or SiO leaves as fast as its vapour pressure in the model allows at 550 to 650 °C in rev-vdW-DF2; 50 and 550 to 650 °C in optB88-vdW. That rate is an upper bound, and the pressure can be several powers of ten off, so any etching, onset or end of growth there is unsure. In rev-vdW-DF2 at 75 to 400 °C a dose converts or removes nearly all of the main solid in the one layer within reach, so with a deeper reach it might go on. Near or below the simulated amounts of Cl* and O*, DFT's layers rebuild the face or react, so their saturation is unsure, and a real face may go on reacting.", "rev-vdW-DF2": 0.0, "r²SCAN+rVV10": 0.0, "optB88-vdW": 50.0, "RPBE": 0.0}, {"member": "SiCl4 and then H2", "note": "SiO leaves as fast as its vapour pressure in the model allows at 625 to 650 °C in optB88-vdW. That rate is an upper bound, and the pressure can be several powers of ten off, so any etching, onset or end of growth there is unsure. Near or below the simulated amounts of Cl* and O*, DFT's layers rebuild the face or react, so their saturation is unsure, and a real face may go on reacting.", "rev-vdW-DF2": 0.0, "r²SCAN+rVV10": 0.0, "optB88-vdW": 0.0, "RPBE": 0.0}, {"member": "SiH2I2", "note": "SiO leaves as fast as its vapour pressure in the model allows at 550 to 650 °C in rev-vdW-DF2; 550 to 650 °C in optB88-vdW. That rate is an upper bound, and the pressure can be several powers of ten off, so any etching, onset or end of growth there is unsure. At 250 °C in r²SCAN+rVV10 the cycles don't settle, but swing, and their mean is given. Such swings need the model's uniform layer, and may not be real. Up to 400 °C the film is etched as MoOCl3 in only some functionals (275 and 325 to 375 °C in rev-vdW-DF2; 250 to 275 °C in optB88-vdW; 150 to 400 °C in RPBE), so that may be their error. Up to 400 °C the film is etched as MoCl4 in only some functionals (125 °C in RPBE), so that may be their error. In rev-vdW-DF2 at 275 to 400 °C a dose converts or removes nearly all of the main solid in the one layer within reach, so with a deeper reach it might go on. Near or below the simulated amounts of Cl*, I* and O*, DFT's layers rebuild the face or react, so their saturation is unsure, and a real face may go on reacting.", "rev-vdW-DF2": 0.0, "r²SCAN+rVV10": 0.0, "optB88-vdW": 50.0, "RPBE": 0.0}, {"member": "SiH3CH3", "note": "SiO leaves as fast as its vapour pressure in the model allows at 550 to 650 °C in rev-vdW-DF2; 550 to 650 °C in optB88-vdW. That rate is an upper bound, and the pressure can be several powers of ten off, so any etching, onset or end of growth there is unsure. Up to 400 °C the film is etched as MoOCl3 in only some functionals (400 °C in rev-vdW-DF2; 150 to 400 °C in RPBE), so that may be their error. Up to 400 °C the film is etched as MoCl4 in only some functionals (125 °C in RPBE), so that may be their error. In rev-vdW-DF2 at 175 to 325 °C a dose converts or removes nearly all of the main solid in the one layer within reach, so with a deeper reach it might go on. Near or below the simulated amounts of Cl* and O*, DFT's layers rebuild the face or react, so their saturation is unsure, and a real face may go on reacting.", "rev-vdW-DF2": 0.0, "r²SCAN+rVV10": 0.0, "optB88-vdW": 0.0, "RPBE": 0.0}, {"member": "SiH3Cl", "note": "With shared crowding, 0 K. At 400 °C rev-vdW-DF2 favours solid SiO2 after SiH3Cl, by 0.73 eV an atom. The model keeps such atoms on top, for another dose to remove, so a real film may be less pure, or that solid. SiO leaves as fast as its vapour pressure in the model allows at 550 to 650 °C in rev-vdW-DF2; 550 to 650 °C in optB88-vdW. That rate is an upper bound, and the pressure can be several powers of ten off, so any etching, onset or end of growth there is unsure. Whether the film grows up to 400 °C in rev-vdW-DF2 is reversed if a metal atom can join or leave the film with one halogen, as at a kink. In rev-vdW-DF2 at 125 to 400 °C a dose converts or removes nearly all of the main solid in the one layer within reach, so with a deeper reach it might go on. Near or below the simulated amounts of Cl* and O*, DFT's layers rebuild the face or react, so their saturation is unsure, and a real face may go on reacting.", "rev-vdW-DF2": 25.0, "r²SCAN+rVV10": 0.0, "optB88-vdW": 50.0, "RPBE": 0.0}, {"member": "SiH3N(CH3)2", "note": "SiO leaves as fast as its vapour pressure in the model allows at 550 to 650 °C in rev-vdW-DF2; 550 to 650 °C in optB88-vdW. That rate is an upper bound, and the pressure can be several powers of ten off, so any etching, onset or end of growth there is unsure. In rev-vdW-DF2 at 175 to 400 °C a dose converts or removes nearly all of the main solid in the one layer within reach, so with a deeper reach it might go on. Near or below the simulated amounts of Cl* and O*, DFT's layers rebuild the face or react, so their saturation is unsure, and a real face may go on reacting.", "rev-vdW-DF2": 0.0, "r²SCAN+rVV10": 0.0, "optB88-vdW": 0.0, "RPBE": 0.0}, {"member": "SiH4", "note": "With shared crowding, 0 K. At 400 °C rev-vdW-DF2 favours solid SiO2 after SiH4, by 0.78 eV an atom. The model keeps such atoms on top, for another dose to remove, so a real film may be less pure, or that solid. SiO leaves as fast as its vapour pressure in the model allows at 550 to 650 °C in rev-vdW-DF2; 550 to 650 °C in optB88-vdW; 425 to 450 °C in RPBE. That rate is an upper bound, and the pressure can be several powers of ten off, so any etching, onset or end of growth there is unsure. Whether the film grows up to 400 °C in rev-vdW-DF2 is reversed if a metal atom can join or leave the film with one halogen, as at a kink. In rev-vdW-DF2 at 100 to 400 °C a dose converts or removes nearly all of the main solid in the one layer within reach, so with a deeper reach it might go on. Near or below the simulated amounts of Cl* and O*, DFT's layers rebuild the face or react, so their saturation is unsure, and a real face may go on reacting.", "rev-vdW-DF2": 25.0, "r²SCAN+rVV10": 0.0, "optB88-vdW": 50.0, "RPBE": 0.0}, {"member": "SiH4 and then H2", "note": "With shared crowding, 0 K. At 400 °C rev-vdW-DF2 favours solid SiO2 after SiH4, by 0.78 eV an atom; and SiO2 after H2, by 0.78 eV an atom. The model keeps such atoms on top, for another dose to remove, so a real film may be less pure, or that solid. SiO leaves as fast as its vapour pressure in the model allows at 550 to 650 °C in rev-vdW-DF2; 550 to 650 °C in optB88-vdW; 425 to 450 °C in RPBE. That rate is an upper bound, and the pressure can be several powers of ten off, so any etching, onset or end of growth there is unsure. Whether the film grows up to 400 °C in rev-vdW-DF2 is reversed if a metal atom can join or leave the film with one halogen, as at a kink. In rev-vdW-DF2 at 100 to 400 °C a dose converts or removes nearly all of the main solid in the one layer within reach, so with a deeper reach it might go on. Near or below the simulated amounts of Cl* and O*, DFT's layers rebuild the face or react, so their saturation is unsure, and a real face may go on reacting.", "rev-vdW-DF2": 25.0, "r²SCAN+rVV10": 0.0, "optB88-vdW": 50.0, "RPBE": 0.0}, {"member": "SiHCl3 and then H2", "note": "In rev-vdW-DF2 at 225 to 400 °C a dose converts or removes nearly all of the main solid in the one layer within reach, so with a deeper reach it might go on. Near or below the simulated amounts of Cl* and O*, DFT's layers rebuild the face or react, so their saturation is unsure, and a real face may go on reacting.", "rev-vdW-DF2": 0.0, "r²SCAN+rVV10": 0.0, "optB88-vdW": 0.0, "RPBE": 0.0}], "agreement": {"margin": 25.0, "all methods but RPBE": {"on_each_member's_sign": {"agree": 0, "disagree": 0, "too_close_to_tell": 11}, "on_each_pair's_order": {"agree": 0, "disagree": 0, "too_close_to_tell": 55}}, "all methods": {"on_each_member's_sign": {"agree": 0, "disagree": 0, "too_close_to_tell": 11}, "on_each_pair's_order": {"agree": 0, "disagree": 0, "too_close_to_tell": 55}}, "r²SCAN+rVV10 against rev-vdW-DF2": {"on_each_member's_sign": {"agree": 0, "disagree": 0, "too_close_to_tell": 11}, "on_each_pair's_order": {"agree": 0, "disagree": 0, "too_close_to_tell": 55}, "mean_difference": -9.09, "mean_absolute_difference_as_percent_of_the_mean_size": null, "mean_absolute_difference_in_changes_between_members_as_percent_of_their_mean_size": null}, "optB88-vdW against rev-vdW-DF2": {"on_each_member's_sign": {"agree": 0, "disagree": 0, "too_close_to_tell": 11}, "on_each_pair's_order": {"agree": 0, "disagree": 0, "too_close_to_tell": 55}, "mean_difference": 18.2, "mean_absolute_difference_as_percent_of_the_mean_size": null, "mean_absolute_difference_in_changes_between_members_as_percent_of_their_mean_size": null}, "RPBE against rev-vdW-DF2": {"on_each_member's_sign": {"agree": 0, "disagree": 0, "too_close_to_tell": 11}, "on_each_pair's_order": {"agree": 0, "disagree": 0, "too_close_to_tell": 55}, "mean_difference": -9.09, "mean_absolute_difference_as_percent_of_the_mean_size": null, "mean_absolute_difference_in_changes_between_members_as_percent_of_their_mean_size": null}}}]}